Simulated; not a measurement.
{"formula": "SrCuCmS3", "space_group": "Cmcm", "property": "orbital make-up of the electronic states", "method": {"name": "r²SCAN, with Löwdin's projections of the states", "program": "our DFT code", "known_error": "In our tests on 61 crystals, our DFT code and VASP agreed within 0.05 eV on a centre and 1 point on a share nine times in ten, but another choice of orbitals often changes a share by 10 to 60% of itself, and typically moves a centre by 0.1 eV, or by 0.3 for an early metal's d and 0.7 for a metal's p."}, "notes": ["Our DFT code projects the states on free atoms' orbitals, made orthogonal by Löwdin's method, and our own script averages over energy, so counts and shares are approximate.", "A shell's centre is the mean energy of the middle 80% of its filled states, over all its element's atoms, and its marks are the means around their 10% and 90% points. Its count includes its share of the bonds, so a formally empty shell has one too.", "Energies are from the valence-band top, and states are counted down to −12 eV, or −17 for Cm 6d and S 3p. A shell may have gaps between its marks, so its centre is a mean and needn't be a level. Weight in a distant band can pull a mark far out, and the centre too.", "In reality the 5f states of Cm are much changed by spin–orbit coupling and by correlation, which are left out, so their figures are only a rough guide.", "The shares of the highest filled and the lowest empty state are means over any states that are degenerate with them. Those within 0.3 eV can differ, since a flatter band nearby can outweigh that state.", "The rest of the states lies in shells that aren't named, such as most elements' outer s, or in no orbital, as between the atoms. Most metals' empty p shells aren't projected on, so their neighbours' counts and shares take in part of that weight.", "The empty d shell of Sr is projected on for the shares, and not for the counts.", "The d shells of Sr and Cm are wide enough to take in part of the neighbours' states, so their weight in the filled states can be too high.", "The remaining notes are on the crystal's structure and ground state.", "Nearly all the compounds of Cm from which the hull is built are copies of like elements' compounds, so a missing competing phase is likelier than usual.", "The gap in r²SCAN is typically 20 to 30% too narrow, by our tests.", "r²SCAN can choose the wrong magnetic order, or give one to a crystal that really has none."], "structure": {"cell": {"a": 3.978, "b": 13.018, "c": 10.439}, "sites": [["Sr", "4c", 0, 0.2512, 0.25], ["Cu", "4c", 0, 0.5273, 0.25], ["Cm", "4a", 0, 0, 0], ["S", "4c", 0, 0.924, 0.25], ["S", "8f", 0, 0.3623, 0.575]], "relaxed_in": "r²SCAN", "starting_structure": "a guess, made by putting other elements into another crystal's structure, with its cell estimated from like compounds, by learned potentials and a fit to DFT's volumes"}, "values": {"filled_shells": {"Cu 3d": {"electrons_per_atom": 9.7, "centre_eV": -1.78, "lower_mark_eV": -3.4, "upper_mark_eV": -0.5}, "Cm 6d": {"electrons_per_atom": 2.0, "centre_eV": null, "lower_mark_eV": null, "upper_mark_eV": -1.0}, "Cm 5f": {"electrons_per_atom": 7.2, "centre_eV": -2.56, "lower_mark_eV": -3.2, "upper_mark_eV": -1.8}, "S 3p": {"electrons_per_atom": 4.9, "centre_eV": -2.79, "lower_mark_eV": -4.4, "upper_mark_eV": -0.7}}, "shares_within_0.3_eV_of_the_valence_band_top_percent": {"S 3p": 48, "Cu 3d": 39, "Cm 5f": 7, "Cm 6d": 2, "Sr 4d": 2, "the rest": 2}, "shares_within_0.3_eV_of_the_conduction_band_bottom_percent": {"Cm 6d": 50, "Sr 4d": 27, "Cm 5f": 6, "S 3p": 6, "Cu 3d": 5, "the rest": 6}, "shares_of_the_highest_filled_state_percent": {"S 3p": 53, "Cu 3d": 38, "Cm 5f": 7, "Sr 4d": 1, "the rest": 1}, "shares_of_the_lowest_empty_state_percent": {"Cm 6d": 51, "Sr 4d": 30, "Cu 3d": 7, "S 3p": 6, "the rest": 6}}, "ground_state": {"method": "r²SCAN", "program": "our DFT code", "energy_above_hull_meV_per_atom": 0, "magnetic_order": "antiferromagnetic"}, "notes_on_the_results": {"notes": ["Part of Cm 6d lies far down, among the s bands, which pull its lower mark down to −12.5 eV, and can pull its centre too, which comes out at −4.30 eV, so neither is given as a value."]}, "run_times": {"this_property": ["Our DFT code, r²SCAN single point with density of states, 2 runs (24 atoms, 48 k-points, 432-point k-mesh for the density of states, spin-polarised): 88 s to 1.9 min each on 16 vCPUs (AMD EPYC).", "Of these, the runs added for the analysis of the shells (methods run: r²SCAN) used 23 vCPU-minutes.", "Of these, the runs added for the analysis of the band edges (methods run: r²SCAN) used 30 vCPU-minutes.", "A calculation may also rest on runs that weren't added for it."]}}